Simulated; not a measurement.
{"title": "Diffusion of Ag through NbC, as an interstitial", "series": ["Ag in conducting carbides, between the sites", "Guests in NbC, between the sites"], "method": "Plane-wave PAW DFT in our DFT code, in a neutral periodic cell of the ideal crystal, of fixed size, at 0 K, with no zero-point energy or spin–orbit coupling. The learned potential PET-OMat-S 1.0 proposed starting structures, and gives none of the values. r²SCAN relaxed them with quicker settings: a 2×2×2 k-mesh, a smearing of 0.2 eV, coarser grids, larger cores for a host's late metals, and plane waves that fade out around 390 eV. r²SCAN's energies are single points at those structures, on a 5×5×5 mesh (interpolated from a coarser one) with that cutoff at 450 eV and a search for lower electronic and magnetic states, and are extrapolated from a smearing of 0.1 eV to none. PBEsol, RPBE and optB86b-vdW gave single points on the coarse mesh, with spin only where r²SCAN has moments and with those structures stretched to each one's own lattice, and take r²SCAN's correction for the mesh. HSE06 did likewise at r²SCAN's lattice, for r²SCAN's lowest form and highest saddle alone, though a hybrid on so coarse a mesh is unreliable in a conductor.", "search": "The potential found 8 forms and tried 62 paths between them. r²SCAN then made 12 relaxations, screened the saddles that could matter by single points, and made 6 climbing-image elastic bands, from bent starts. No saddle's vibrations were calculated. The search lets the guest push out a host atom that stays near, but adds no other defect to the ideal crystal. This is diffusion through the perfect lattice, while in a real film grain boundaries are often much faster.", "definitions": "The migration barrier is the highest saddle of the lowest path found on which the guest can travel without end, over the defect's lowest form. The highest saddle over the guest's own element is the solution energy plus the barrier. The guest comes from face-centred cubic Ag. The host's formation energy takes its carbon from diamond. A relaxation volume is by how much the defect would swell a free crystal, and directions are on the conventional cell's three axes.", "known_errors": "Interstitials' barriers in compounds haven't been checked against measurements. In tests, a final mesh 1.6 times as dense moved 9 barriers by 0.01 eV on average (0.4% of their size, and 0.03 eV at most), and 21 vacancies' formation energies by 0.03 eV on average (1.4% of their size, and 0.13 eV at most). Cells of twice the size moved 14 barriers by 0.09 eV on average (3.0% of their size, and 0.39 eV at most), and 12 vacancies' formation energies by 0.07 eV on average (2.3% of their size, and 0.29 eV at most). VASP in our DFT code's place moved 7 barriers by 0.01 eV on average (0.3% of their size, and 0.02 eV at most), and 4 vacancies' formation energies by 0.01 eV on average (0.3% of their size, and 0.02 eV at most). The search can miss a lower path or form. Of 53 routes that a test searched again, twice as hard and with other potentials, 4 ended with a saddle or a resting form over 0.1 eV lower, and 2 with one that much higher, by up to 23% of the barrier. ", "host": {"name": "NbC", "structure": "rock salt", "space_group": "Fm-3m (225)", "r²SCAN lattice constants, Å": [4.482, 4.482, 4.482], "r²SCAN bulk modulus, GPa": 311, "supercell": "128 sites, at least 12.68 Å from their images", "formation energy, eV per atom": {"r²SCAN": -0.69, "PBEsol": -0.63, "RPBE": -0.61, "optB86b-vdW": -0.65}, "r²SCAN mean Bader charges, e": {"Nb": 1.85, "C": -1.85}, "r²SCAN chemical potentials, in eV from the pure elements'": {"Nb-rich (where C vacancies cost nothing)": {"Nb": -1.32, "C": -0.06}, "C-rich": {"Nb": -1.38, "C": 0.0}}}, "values": {"migration barrier, eV": {"r²SCAN": 3.03, "PBEsol": 3.63, "RPBE": 3.29, "optB86b-vdW": 3.36, "HSE06": 3.35}, "solution energy, eV": {"r²SCAN": 8.97, "PBEsol": 8.56, "RPBE": 8.62, "optB86b-vdW": 8.7}, "highest saddle over the guest's own element, eV": {"r²SCAN": 12.0, "PBEsol": 12.19, "RPBE": 11.91, "optB86b-vdW": 12.06}, "directions": "That barrier is for travel in all three dimensions.", "with the guest never resting on a host atom's site": {"lowest such form over the lowest of all, eV": {"r²SCAN": 1.15, "PBEsol": 1.71, "RPBE": 1.48, "optB86b-vdW": 1.51}, "migration barrier from that form, eV": {"r²SCAN": 1.88, "PBEsol": 1.93, "RPBE": 1.8, "optB86b-vdW": 1.85}}, "agreement": "r²SCAN, PBEsol, RPBE and optB86b-vdW put the migration barrier from 3.03 to 3.63 eV, a spread of 20% of r²SCAN's value."}, "rates": {"about": "Each is log₁₀ of a rate in s⁻¹, as ν exp(−E/kT) with that functional's energy. ν is 3.8 THz, the frequency in a sine-shaped well of the limiting hop's r²SCAN height, length and mass. That leaves out the entropy and the number of equivalent hops, which can add two or more decades, and an error of 0.1 eV is 0.75 decades at 400 °C.", "one interstitial's passages over the highest saddle": {"100 °C": {"r²SCAN": -28.3, "PBEsol": -36.5, "RPBE": -31.8, "optB86b-vdW": -32.8}, "400 °C": {"r²SCAN": -10.1, "PBEsol": -14.6, "RPBE": -12.0, "optB86b-vdW": -12.6}, "800 °C": {"r²SCAN": -1.6, "PBEsol": -4.5, "RPBE": -2.8, "optB86b-vdW": -3.2}}}, "the lowest form, in r²SCAN": {"form": "The guest is on a site of C, 0.06 Å from its centre. An atom of C (2.2 Å from the guest) lies off the sites, 1.5 Å from an atom of C.", "guest's nearest atoms' distances, Å": {"C": [2.19], "Nb": [2.49, 2.49, 2.54, 2.54, 2.54, 2.59]}, "guest's Bader charge, e": -0.58, "guest's Bader volume, Å³": 15.6, "guest's moment, μB": 0.0, "relaxation volume, Å³": 21.4, "atoms around the guest (x y z from it, Å)": "C 1.57 1.07 1.07; Nb -0.07 -2.49 0.03; Nb -0.07 0.03 -2.49; Nb -2.54 0.03 0.03; Nb -0.10 0.11 2.53; Nb -0.10 2.53 0.10; Nb 2.57 -0.20 -0.21; C 2.20 0.18 2.10; C 2.20 2.11 0.18; C -0.05 -2.22 -2.22; C -0.03 -2.19 2.26; C -0.03 2.26 -2.19; C -2.28 -2.22 0.03; C -2.28 0.03 -2.22; C 2.22 -2.29 0.00; C 2.22 0.00 -2.29; C -2.29 0.04 2.28; C -2.29 2.28 0.04; C -0.10 2.38 2.38"}, "the highest saddle, in r²SCAN": {"on a hop in which": "the guest moves 2.24 Å", "guest's nearest atoms' distances, Å": {"C": [1.97, 1.97], "Nb": [2.29, 2.29]}, "guest's Bader charge, e": 0.02, "guest's Bader volume, Å³": 12.5, "guest's moment, μB": 0.0, "relaxation volume, Å³": 26.1, "atoms around the guest (x y z from it, Å)": "C 1.39 1.39 0.02; C -1.39 -1.39 -0.02; Nb -1.62 1.62 0.00; Nb 1.62 -1.62 0.00; C -1.17 1.17 2.19; C -1.17 1.17 -2.19; C 1.17 -1.17 2.19; C 1.17 -1.17 -2.19; Nb 1.17 1.17 2.24; Nb -1.17 -1.17 -2.24; Nb 1.16 1.16 -2.26; Nb -1.16 -1.17 2.26"}, "path": {"about": "Energies here are r²SCAN's with the quicker settings, over form A, which is the lowest with the final ones. These hops can be repeated without end, and each round advances the guest by 2.24 Å along [1 0 0] on average.", "forms": {"A": {"energy, eV": 0.0, "form": "The guest is on a site of C, 0.06 Å from its centre. An atom of C (2.2 Å from the guest) lies off the sites, 1.5 Å from an atom of C."}, "B": {"energy, eV": 1.25, "form": "The guest lies off the sites, 1.94 Å from the nearest."}}, "hops": [{"from": "B", "to": "B", "in which": "the guest moves 2.24 Å", "top, eV": 2.9}]}, "notes_on_the_results": {"doubts": ["In PBEsol and RPBE, unlike r²SCAN, this ideal crystal would gain by forming vacancies or its elements at any chemical potentials, so they have no values at the limits. In PBEsol that may come only from a slight distortion of the perfect supercell."]}, "run_times": ["r²SCAN relaxation of the perfect supercell, in our DFT code (128 atoms): 99 s on 16 vCPUs (AMD EPYC).", "r²SCAN single points at the full cutoff, on the fine mesh with a search for lower electronic states, and on the coarse mesh, in our DFT code (128 atoms): 531 s on 16 vCPUs (AMD EPYC).", "single points in PBEsol, RPBE, optB86b-vdW, in our DFT code (128 atoms): 107 s on 8 vCPUs (AMD EPYC).", "relaxations of a reference crystal or molecule in each functional, in our DFT code, 8 runs (1 to 8 atoms): 4 to 16 s each on 8 vCPUs (AMD EPYC, Intel Xeon).", "a search for forms and paths with the learned potential PET-OMat-S 1.0, which only proposes structures (129 atoms): 1,114 s on 8 vCPUs (AMD EPYC).", "a stretch of the search for the lowest path, which is many r²SCAN relaxations and elastic bands, in our DFT code (129 atoms): 156 s on one H100.", "r²SCAN single points at the full cutoff, on the fine mesh with a search for lower electronic states, and on the coarse mesh, in our DFT code, 5 runs (129 atoms): 30 to 36 s each on one H100.", "single points in PBEsol, RPBE, optB86b-vdW, in our DFT code (129 atoms): 30 s on one H100.", "single points in HSE06, in our DFT code (129 atoms): 58 s on one H100."]}